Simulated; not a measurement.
{"material": "Pnma YAlO₃(001) on C2/c Nb₂O₅(100)", "family": "junctions of semiconductors and insulators", "design": {"substrate": "Nb2O5", "film": "YAlO3", "fit": 1}, "method": "One abrupt interface between two stoichiometric slabs in vacuum, at 0 K, with the film strained to the substrate. Indices are on the axes of each space group's standard setting. Each crystal was relaxed beforehand in r²SCAN+rVV10 in VASP. The learned potential PET-MAD ranked its faces and endings, and with D3 chose the arrangement, and but for magnetic metals and some other magnets set the film's thinning and inner displacements and each slab's far face, which DFT holds as they are. r²SCAN+rVV10 in our DFT code (PAW, 480 eV, dipole correction) relaxed up to 6 Å on each side of the interface, and the same atoms of each slab alone, for up to three pairs of endings. The values are those of the pair with the highest work of separation less the cost of its two cuts, which is the potential's less what the bare slabs gain in DFT. Band edges are those of the unstrained bulk crystals in HSE06, plus any spin–orbit shift from r²SCAN in VASP, lined up by the atoms' potentials in each slab's middle, and followed to the interface along any field there.", "check_against_measurements": {"summary": "The valence offsets were compared with published measurements on 103 pairs, whatever face was measured, and the conduction offsets on 40, many of them derived from measured gaps. They were 0.91 and 0.93 eV off (root mean square). Half of the valence offsets were within 0.38 eV, but 19 missed by over 1 eV, and the worst by 3.9 eV. Sorted afterwards, those with a face that is said to be made neutral by a partly filled plane, or with a warning of a field, did no better than predicting no change, and those with a gap of over 6 eV were about 1.2 eV off. The work and the dipole are unchecked. About a fifth of the library was added after this comparison: most of its magnets, ordered alloys and semimetals, every crystal of over 24 atoms, and those with Pr, Nd or a noble gas.", "properties": {"valence offset": {"bar": "missed, with a mean error in a change of 0.92 eV, against a bar of 0.35 and 1.76 for predicting no change", "least_change_taken_as_resolved": "0.95 eV"}, "conduction offset": {"bar": "missed, with a mean error in a change of 0.70 eV, against a bar of 0.35 and 1.42 for predicting no change", "least_change_taken_as_resolved": "0.95 eV"}}}, "known_limit": "Our DFT code often warns that a k-mesh, which is shifted off Γ, lacks the crystal's symmetry. For 107 bulk crystals with that warning, the HSE06 gaps were within 0.1 eV of VASP's. Its effect on the slabs is untested.", "warnings": ["Nothing tests how far the two crystals would react in time, or whether this interface could be grown. Other faces, endings or oxygen contents can give very different values."], "caution": "Some of these results are doubtful; see the notes after them.", "substrate": {"formula": "Nb2O5", "space_group": "C2/c", "lattice_lengths_A": [12.77, 4.868, 5.545], "face": "(100)", "cells_in_the_ending": 1, "outer_planes_before_relaxing": "O₂, Nb₂ at 0.8 Å, O₂ at 1.2 Å, O₂ at 2.5 Å", "on_the_relaxed_bare_face": "each element's outermost atom lies at a depth of 0.0 Å for O and 0.9 Å for Nb", "hse06_gap_eV": 4.11, "r2scan_rvv10_gap_without_spin_orbit_coupling_eV": 3.09, "spin_orbit_coupling_included": true, "bare_ionisation_energy_eV": 8.83, "bare_electron_affinity_eV": 4.72}, "film": {"formula": "YAlO3", "space_group": "Pnma", "lattice_lengths_A": [5.308, 7.359, 5.168], "face": "(001)", "cells_in_the_ending": 1, "outer_planes_before_relaxing": "O₂, O at 0.6 Å, Y₂Al₂ at 1.1 Å, O at 1.5 Å", "on_the_relaxed_bare_face": "each element's outermost atom lies at a depth of 0.0 Å for O, 0.8 Å for Y and 0.9 Å for Al", "note": "The lattice lengths are the unstrained crystal's, and the bare levels the strained film's.", "hse06_gap_eV": 7.36, "r2scan_rvv10_gap_without_spin_orbit_coupling_eV": 6.24, "spin_orbit_coupling_included": true, "bare_ionisation_energy_eV": 7.57, "bare_electron_affinity_eV": 0.21}, "fit": "2 cells of YAlO₃(001) on 3 of Nb₂O₅(100), with [100] along [001], in 81.0 Å² and 266 atoms; the film is strained by +4.5% and −0.8% in the plane and −1.0% along its normal", "values": {"valence_offset_eV": 0.0, "conduction_offset_eV": 3.25, "work_of_separation_J_per_m2": 1.46, "shortest_distance_across_A": 1.88, "interface_dipole_eV": -1.26, "alignment": "between types I and II, as the two valence edges are nearly level"}, "standard_errors": {}, "definitions": {"valence_offset_eV": "The film's valence edge less the substrate's.", "conduction_offset_eV": "The film's conduction edge less the substrate's.", "work_of_separation_J_per_m2": "The energy to part the interface into two relaxed slabs, with the film still strained.", "shortest_distance_across_A": "The shortest distance between an atom of the substrate and one of the film.", "interface_dipole_eV": "How far joining raises the film's levels against the substrate's, from where a common vacuum level puts them."}, "search": ["the learned potential PET-MAD, with D3's dispersion, relaxed 32 placings of 2 pairs of endings, and has a work of separation of 1.48 J/m² for this one", "Nb₂O₅ ends, before relaxing and in one cell of its face, in O₂, Nb₂ at 0.8 Å, O₂ at 1.2 Å, O₂ at 2.5 Å", "YAlO₃ ends, before relaxing and in one cell of its face, in O₂, O at 0.6 Å, Y₂Al₂ at 1.1 Å, O at 1.5 Å"], "other_endings": ["in the same DFT with YAlO₃ ending in O, O at 0.5 Å, O at 1.1 Å, Y₂Al₂ at 1.5 Å (the cut goes through a plane of O₂, and leaves it partly filled, with O), which ranks 0.36 J/m² behind: valence offset +0.32 eV, conduction offset +3.56 eV, dipole −0.48 eV and work of separation 1.27 J/m², with a bare ionisation energy of 8.03 eV for YAlO₃ and O–Nb nearest across (its joined cell's furthest atom, of O, moved 1.93 Å; less sure, for a rearranged joined cell and the start of a reaction or of mixing)"], "bonding": "shortest distance across 1.88 Å (Al–O, the film's atom first); contacts within 1.17 times their covalent radii and 0.7 Å of both atoms' shortest: Al–O 2.5 per nm² at 1.88–2.04 Å, O–Nb 3.7 per nm² at 2.04–2.07 Å, Y–O 6.2 per nm² at 2.19–2.84 Å, Y–Nb 1.2 per nm² at 3.53 Å", "structure": {"cell_A": [[0.0, 5.545, 0.0], [-14.604, 0.0, 0.0], [0.0, 0.0, 50.4]], "symbols": "O O Nb Nb O O O O O O Nb Nb O O O O Nb Nb O O O O O O Nb Nb O O O O Nb Nb O O O O O O Nb Nb O O O O Nb Nb O O O O O O Nb Nb O O O O Nb Nb O O O O O O Nb Nb O O O O Nb Nb O O O O O O Nb Nb O O O O Nb Nb O O O O O O Nb Nb O O O O Nb Nb O O O O O O Nb Nb O O O O Nb Nb O O O O O O Nb Nb O O O O O Y Al Al Y O O O O O O Y Al Al Y O O O O O O Y Al Al Y O O O O O O Y Al Al Y O O O O O O Y Al Al Y O O O O O O Y Al Al Y O O O O O O Y Al Al Y O O O O O O Y Al Al Y O O O O O O Y Al Al Y O O O O O O Y Al Al Y O O O O O O Y Al Al Y O O O O O O Y Al Al Y O O O O O O Y Al Al Y O O O O O O Y Al Al Y O O O", "substrate_atoms": 126, "positions_from_the_learned_potential_A": [[-9.59, 5.12, 7.2], [-5.01, 2.35, 7.2], [-8.66, 3.54, 8.0], [-5.95, 0.77, 8.0], [-7.41, 2.12, 7.99], [-7.2, 4.9, 7.98], [-5.38, 0.87, 9.79], [-9.22, 3.64, 9.79], [-7.02, 2.78, 11.13], [-7.58, 0.01, 11.13], [-6.05, 1.32, 11.53], [-8.55, 4.09, 11.53], [-5.22, 4.97, 12.34], [-9.38, 2.2, 12.34], [-6.95, 1.14, 13.43], [-7.65, 3.91, 13.43], [-6.13, 4.81, 14.24], [-8.48, 2.03, 14.24], [-5.14, 3.34, 14.63], [-9.46, 0.57, 14.63], [-7.79, 2.5, 15.97], [-6.82, 5.27, 15.97], [-9.46, 4.43, 17.3], [-5.14, 1.66, 17.3], [-8.48, 2.97, 17.69], [-6.13, 0.19, 17.69], [-7.65, 1.09, 18.5], [-6.95, 3.86, 18.5], [-9.38, 2.82, 19.58], [-5.25, 0.05, 19.58], [-8.55, 0.92, 20.3], [-6.05, 3.73, 20.44], [-7.66, 4.99, 20.81], [-6.96, 2.23, 20.81], [-5.54, 4.41, 22.18], [-9.17, 1.58, 21.99], [-6.96, 0.53, 24.48], [-7.4, 3.15, 23.71], [-6.02, 4.29, 24.04], [-8.45, 1.39, 23.7], [-4.6, 3.08, 24.28], [-9.24, 5.25, 23.79], [-4.73, 5.12, 7.2], [-0.14, 2.35, 7.2], [-3.79, 3.54, 8.0], [-1.09, 0.77, 8.0], [-2.54, 2.12, 7.99], [-2.33, 4.9, 7.98], [-0.51, 0.87, 9.79], [-4.36, 3.64, 9.79], [-2.15, 2.78, 11.13], [-2.72, 0.01, 11.13], [-1.18, 1.32, 11.53], [-3.68, 4.09, 11.53], [-0.35, 4.97, 12.34], [-4.52, 2.2, 12.34], [-2.08, 1.14, 13.43], [-2.79, 3.91, 13.43], [-1.26, 4.81, 14.24], [-3.61, 2.03, 14.24], [-0.28, 3.34, 14.63], [-4.59, 0.57, 14.63], [-2.92, 2.5, 15.97], [-1.95, 5.27, 15.97], [-4.59, 4.43, 17.3], [-0.28, 1.66, 17.3], [-3.61, 2.97, 17.69], [-1.26, 0.19, 17.69], [-2.79, 1.09, 18.5], [-2.08, 3.86, 18.5], [-4.52, 2.84, 19.6], [-0.35, 0.01, 19.64], [-3.68, 0.91, 20.34], [-1.17, 3.67, 20.45], [-2.74, 4.98, 20.75], [-2.16, 2.18, 20.77], [-0.65, 3.84, 22.25], [-4.35, 1.47, 22.08], [-2.71, 5.26, 23.35], [-1.99, 2.23, 24.3], [-1.45, 4.18, 24.0], [-3.65, 1.49, 23.81], [-13.77, 1.82, 25.54], [-4.5, 0.33, 24.98], [-14.46, 5.12, 7.2], [-9.88, 2.35, 7.2], [-13.53, 3.54, 8.0], [-10.82, 0.77, 8.0], [-12.27, 2.12, 7.99], [-12.07, 4.9, 7.98], [-10.25, 0.87, 9.79], [-14.09, 3.64, 9.79], [-11.89, 2.78, 11.13], [-12.45, 0.01, 11.13], [-10.92, 1.32, 11.53], [-13.42, 4.09, 11.53], [-10.09, 4.97, 12.34], [-14.25, 2.2, 12.34], [-11.82, 1.14, 13.43], [-12.52, 3.91, 13.43], [-11.0, 4.81, 14.24], [-13.35, 2.03, 14.24], [-10.01, 3.34, 14.63], [-14.33, 0.57, 14.63], [-12.66, 2.5, 15.97], [-11.68, 5.27, 15.97], [-14.33, 4.43, 17.3], [-10.01, 1.66, 17.3], [-13.35, 2.97, 17.69], [-11.0, 0.19, 17.69], [-12.52, 1.09, 18.5], [-11.82, 3.86, 18.5], [-14.25, 2.77, 19.63], [-10.11, 0.02, 19.62], [-13.41, 0.91, 20.43], [-10.92, 3.68, 20.47], [-12.44, 4.97, 20.81], [-11.89, 2.19, 20.76], [-10.43, 3.93, 22.27], [-13.9, 1.22, 22.27], [-11.81, 5.28, 24.58], [-11.89, 2.5, 23.78], [-10.53, 3.91, 24.22], [-13.09, 1.1, 23.99], [-9.57, 2.14, 25.02], [-0.13, 5.38, 24.41], [-2.51, 0.93, 43.2], [-5.84, 0.93, 43.2], [-0.52, 2.61, 42.62], [-4.18, 5.3, 42.41], [-6.02, 2.52, 42.27], [-2.33, 2.52, 42.27], [-0.52, 0.26, 42.38], [-4.18, 2.96, 42.21], [-2.07, 4.33, 41.36], [-13.59, 4.33, 41.36], [-2.09, 1.6, 40.7], [-13.57, 1.6, 40.7], [-4.18, 0.09, 40.22], [-0.53, 3.09, 39.92], [-6.0, 5.47, 39.79], [-2.35, 5.47, 39.79], [-4.18, 2.36, 39.68], [-0.52, 5.33, 39.37], [-2.69, 3.84, 38.75], [-5.67, 3.84, 38.75], [-2.69, 1.04, 38.23], [-5.66, 1.04, 38.23], [-0.53, 2.57, 37.66], [-4.17, 5.12, 37.31], [-6.0, 2.71, 37.23], [-2.35, 2.71, 37.23], [-0.53, 0.29, 37.15], [-4.17, 2.85, 36.79], [-2.02, 4.36, 36.2], [-13.63, 4.36, 36.2], [-2.02, 1.59, 35.7], [-13.63, 1.59, 35.7], [-4.17, 0.08, 35.1], [-0.52, 3.07, 34.75], [-6.0, 5.48, 34.67], [-2.35, 5.48, 34.67], [-4.17, 2.35, 34.59], [-0.53, 5.34, 34.24], [-2.68, 3.82, 33.64], [-5.67, 3.83, 33.64], [-2.68, 1.05, 33.14], [-5.67, 1.06, 33.15], [-0.53, 2.57, 32.55], [-4.17, 5.12, 32.19], [-6.0, 2.71, 32.11], [-2.35, 2.71, 32.11], [-0.53, 0.29, 32.03], [-4.17, 2.85, 31.68], [-2.04, 4.39, 31.13], [-13.63, 4.39, 31.16], [-2.05, 1.59, 30.57], [-13.63, 1.57, 30.63], [-4.19, 0.08, 29.95], [-0.48, 3.08, 29.67], [-6.01, 5.45, 29.56], [-2.32, 5.48, 29.54], [-4.15, 2.32, 29.45], [-0.51, 5.33, 29.14], [-2.63, 3.85, 28.64], [-5.78, 3.76, 28.65], [-2.65, 1.01, 27.93], [-5.76, 0.97, 27.9], [-0.58, 2.5, 27.51], [-4.16, 5.1, 26.99], [-5.97, 2.72, 27.15], [-2.33, 2.82, 27.17], [-0.46, 0.26, 26.81], [-4.15, 2.8, 26.9], [-2.08, 4.29, 26.01], [-13.55, 4.44, 26.44], [-9.81, 0.93, 43.2], [-13.14, 0.93, 43.2], [-7.83, 2.61, 42.62], [-11.48, 5.3, 42.41], [-13.32, 2.52, 42.27], [-9.64, 2.52, 42.27], [-7.83, 0.26, 42.38], [-11.48, 2.96, 42.21], [-9.37, 4.33, 41.36], [-6.28, 4.33, 41.36], [-9.39, 1.6, 40.7], [-6.27, 1.6, 40.7], [-11.48, 0.09, 40.22], [-7.83, 3.09, 39.92], [-13.3, 5.47, 39.79], [-9.65, 5.47, 39.79], [-11.48, 2.36, 39.68], [-7.83, 5.33, 39.37], [-9.99, 3.84, 38.75], [-12.97, 3.84, 38.75], [-9.99, 1.04, 38.23], [-12.96, 1.04, 38.23], [-7.83, 2.57, 37.66], [-11.48, 5.12, 37.31], [-13.3, 2.71, 37.23], [-9.65, 2.71, 37.23], [-7.83, 0.29, 37.15], [-11.48, 2.85, 36.79], [-9.32, 4.36, 36.2], [-6.33, 4.36, 36.2], [-9.33, 1.59, 35.7], [-6.33, 1.59, 35.7], [-11.48, 0.08, 35.1], [-7.83, 3.07, 34.75], [-13.3, 5.48, 34.67], [-9.65, 5.48, 34.67], [-11.48, 2.35, 34.59], [-7.83, 5.34, 34.24], [-9.98, 3.82, 33.64], [-12.98, 3.83, 33.64], [-9.98, 1.05, 33.14], [-12.97, 1.06, 33.15], [-7.83, 2.57, 32.55], [-11.48, 5.12, 32.19], [-13.3, 2.71, 32.11], [-9.65, 2.71, 32.11], [-7.83, 0.29, 32.03], [-11.48, 2.85, 31.68], [-9.31, 4.36, 31.1], [-6.33, 4.37, 31.12], [-9.31, 1.56, 30.58], [-6.33, 1.57, 30.57], [-11.45, 0.07, 29.98], [-7.85, 3.04, 29.62], [-13.31, 5.48, 29.58], [-9.65, 5.46, 29.54], [-11.47, 2.32, 29.43], [-7.83, 5.31, 29.11], [-9.87, 3.78, 28.58], [-12.98, 3.78, 28.76], [-9.92, 1.02, 27.93], [-12.99, 1.09, 28.08], [-7.83, 2.4, 27.26], [-11.59, 5.12, 27.09], [-13.34, 2.79, 27.07], [-9.69, 2.74, 26.98], [-7.87, 0.1, 26.9], [-11.5, 2.85, 26.73], [-9.6, 4.39, 26.05], [-6.26, 4.18, 26.09]], "relaxed_positions_A": [[-9.59, 5.12, 7.2], [-5.01, 2.35, 7.2], [-8.66, 3.54, 8.0], [-5.95, 0.77, 8.0], [-7.41, 2.12, 7.99], [-7.2, 4.9, 7.98], [-5.38, 0.87, 9.79], [-9.22, 3.64, 9.79], [-7.02, 2.78, 11.13], [-7.58, 0.01, 11.13], [-6.05, 1.32, 11.53], [-8.55, 4.09, 11.53], [-5.22, 4.97, 12.34], [-9.38, 2.2, 12.34], [-6.95, 1.14, 13.43], [-7.65, 3.91, 13.43], [-6.13, 4.81, 14.24], [-8.48, 2.03, 14.24], [-5.14, 3.34, 14.63], [-9.46, 0.57, 14.63], [-7.79, 2.5, 15.97], [-6.82, 5.27, 15.97], [-9.46, 4.43, 17.3], [-5.14, 1.66, 17.3], [-8.48, 2.97, 17.69], [-6.13, 0.19, 17.69], [-7.65, 1.09, 18.5], [-6.95, 3.86, 18.5], [-9.38, 2.83, 19.58], [-5.25, 0.04, 19.58], [-8.56, 0.93, 20.3], [-6.04, 3.72, 20.44], [-7.64, 5.01, 20.81], [-6.98, 2.24, 20.83], [-5.49, 4.37, 22.14], [-9.24, 1.55, 21.98], [-6.87, 0.56, 24.3], [-7.38, 3.14, 23.68], [-6.02, 4.29, 24.03], [-8.44, 1.38, 23.66], [-4.55, 3.12, 24.27], [-9.18, 5.24, 23.82], [-4.73, 5.12, 7.2], [-0.14, 2.35, 7.2], [-3.79, 3.54, 8.0], [-1.09, 0.77, 8.0], [-2.54, 2.12, 7.99], [-2.33, 4.9, 7.98], [-0.51, 0.87, 9.79], [-4.36, 3.64, 9.79], [-2.15, 2.78, 11.13], [-2.72, 0.01, 11.13], [-1.18, 1.32, 11.53], [-3.68, 4.09, 11.53], [-0.35, 4.97, 12.34], [-4.52, 2.2, 12.34], [-2.08, 1.14, 13.43], [-2.79, 3.91, 13.43], [-1.26, 4.81, 14.24], [-3.61, 2.03, 14.24], [-0.28, 3.34, 14.63], [-4.59, 0.57, 14.63], [-2.92, 2.5, 15.97], [-1.95, 5.27, 15.97], [-4.59, 4.43, 17.3], [-0.28, 1.66, 17.3], [-3.61, 2.97, 17.69], [-1.26, 0.19, 17.69], [-2.79, 1.09, 18.5], [-2.08, 3.86, 18.5], [-4.52, 2.83, 19.6], [-0.35, 0.01, 19.64], [-3.68, 0.92, 20.36], [-1.17, 3.68, 20.46], [-2.73, 4.98, 20.76], [-2.17, 2.19, 20.78], [-0.64, 3.85, 22.23], [-4.38, 1.46, 22.07], [-2.68, 5.29, 23.33], [-1.96, 2.25, 24.27], [-1.44, 4.21, 24.02], [-3.64, 1.51, 23.81], [-13.77, 1.86, 25.51], [-4.46, 0.38, 25.0], [-14.46, 5.12, 7.2], [-9.88, 2.35, 7.2], [-13.53, 3.54, 8.0], [-10.82, 0.77, 8.0], [-12.27, 2.12, 7.99], [-12.07, 4.9, 7.98], [-10.25, 0.87, 9.79], [-14.09, 3.64, 9.79], [-11.89, 2.78, 11.13], [-12.45, 0.01, 11.13], [-10.92, 1.32, 11.53], [-13.42, 4.09, 11.53], [-10.09, 4.97, 12.34], [-14.25, 2.2, 12.34], [-11.82, 1.14, 13.43], [-12.52, 3.91, 13.43], [-11.0, 4.81, 14.24], [-13.35, 2.03, 14.24], [-10.01, 3.34, 14.63], [-14.33, 0.57, 14.63], [-12.66, 2.5, 15.97], [-11.68, 5.27, 15.97], [-14.33, 4.43, 17.3], [-10.01, 1.66, 17.3], [-13.35, 2.97, 17.69], [-11.0, 0.19, 17.69], [-12.52, 1.09, 18.5], [-11.82, 3.86, 18.5], [-14.25, 2.78, 19.63], [-10.11, 0.02, 19.61], [-13.41, 0.92, 20.43], [-10.9, 3.69, 20.5], [-12.42, 4.98, 20.81], [-11.88, 2.2, 20.76], [-10.4, 3.95, 22.29], [-13.9, 1.26, 22.25], [-11.8, 5.3, 24.58], [-11.85, 2.5, 23.78], [-10.52, 3.92, 24.28], [-13.08, 1.12, 23.98], [-9.49, 2.14, 25.04], [-0.08, 5.38, 24.36], [-2.49, 0.97, 43.21], [-5.83, 0.97, 43.2], [-0.51, 2.65, 42.63], [-4.16, 5.33, 42.42], [-6.0, 2.55, 42.28], [-2.32, 2.55, 42.28], [-0.51, 0.3, 42.38], [-4.16, 3.0, 42.21], [-2.06, 4.36, 41.37], [-13.57, 4.36, 41.37], [-2.07, 1.64, 40.71], [-13.56, 1.64, 40.71], [-4.16, 0.13, 40.22], [-0.51, 3.13, 39.92], [-5.99, 5.51, 39.79], [-2.34, 5.51, 39.79], [-4.16, 2.4, 39.69], [-0.51, 5.37, 39.38], [-2.67, 3.88, 38.76], [-5.65, 3.88, 38.76], [-2.68, 1.08, 38.23], [-5.65, 1.08, 38.24], [-0.51, 2.61, 37.67], [-4.16, 5.16, 37.31], [-5.99, 2.75, 37.23], [-2.34, 2.75, 37.23], [-0.51, 0.33, 37.16], [-4.16, 2.89, 36.8], [-2.01, 4.4, 36.2], [-13.62, 4.4, 36.2], [-2.01, 1.63, 35.71], [-13.62, 1.62, 35.71], [-4.16, 0.11, 35.11], [-0.51, 3.11, 34.75], [-5.99, 5.52, 34.68], [-2.34, 5.52, 34.68], [-4.16, 2.39, 34.6], [-0.51, 5.38, 34.24], [-2.66, 3.86, 33.65], [-5.66, 3.87, 33.64], [-2.67, 1.09, 33.15], [-5.66, 1.1, 33.15], [-0.51, 2.61, 32.55], [-4.16, 5.16, 32.19], [-5.99, 2.75, 32.12], [-2.34, 2.75, 32.12], [-0.51, 0.33, 32.04], [-4.16, 2.89, 31.68], [-2.02, 4.42, 31.12], [-13.61, 4.43, 31.15], [-2.03, 1.63, 30.56], [-13.61, 1.61, 30.62], [-4.17, 0.13, 29.94], [-0.47, 3.12, 29.67], [-6.0, 5.5, 29.56], [-2.3, 5.52, 29.54], [-4.14, 2.37, 29.47], [-0.49, 5.37, 29.12], [-2.62, 3.9, 28.63], [-5.76, 3.82, 28.63], [-2.63, 1.05, 27.92], [-5.75, 1.01, 27.89], [-0.57, 2.55, 27.5], [-4.15, 5.13, 27.02], [-5.96, 2.77, 27.15], [-2.33, 2.86, 27.17], [-0.44, 0.3, 26.83], [-4.14, 2.84, 26.89], [-2.05, 4.32, 25.99], [-13.53, 4.49, 26.42], [-9.8, 0.97, 43.21], [-13.13, 0.97, 43.2], [-7.81, 2.65, 42.63], [-11.46, 5.33, 42.42], [-13.31, 2.55, 42.28], [-9.62, 2.55, 42.28], [-7.81, 0.3, 42.38], [-11.46, 3.0, 42.21], [-9.36, 4.36, 41.37], [-6.27, 4.36, 41.37], [-9.37, 1.64, 40.71], [-6.26, 1.64, 40.71], [-11.46, 0.13, 40.22], [-7.81, 3.13, 39.92], [-13.29, 5.51, 39.79], [-9.64, 5.51, 39.79], [-11.47, 2.4, 39.69], [-7.81, 5.37, 39.38], [-9.98, 3.88, 38.76], [-12.96, 3.88, 38.76], [-9.98, 1.08, 38.23], [-12.95, 1.08, 38.24], [-7.82, 2.61, 37.67], [-11.46, 5.16, 37.31], [-13.29, 2.75, 37.23], [-9.64, 2.75, 37.23], [-7.82, 0.33, 37.16], [-11.46, 2.89, 36.8], [-9.31, 4.4, 36.2], [-6.32, 4.4, 36.2], [-9.31, 1.63, 35.71], [-6.32, 1.62, 35.71], [-11.46, 0.11, 35.11], [-7.81, 3.11, 34.75], [-13.29, 5.52, 34.68], [-9.64, 5.52, 34.68], [-11.46, 2.39, 34.6], [-7.82, 5.38, 34.24], [-9.97, 3.86, 33.65], [-12.96, 3.87, 33.64], [-9.97, 1.09, 33.15], [-12.96, 1.1, 33.15], [-7.82, 2.61, 32.55], [-11.46, 5.16, 32.19], [-13.29, 2.75, 32.12], [-9.64, 2.75, 32.12], [-7.82, 0.33, 32.04], [-11.46, 2.89, 31.68], [-9.3, 4.39, 31.09], [-6.33, 4.41, 31.11], [-9.3, 1.6, 30.58], [-6.31, 1.61, 30.56], [-11.44, 0.11, 29.96], [-7.84, 3.08, 29.64], [-13.3, 5.53, 29.58], [-9.64, 5.5, 29.55], [-11.45, 2.37, 29.46], [-7.82, 5.36, 29.11], [-9.88, 3.82, 28.56], [-12.94, 3.82, 28.72], [-9.91, 1.07, 27.92], [-12.97, 1.14, 28.06], [-7.81, 2.45, 27.27], [-11.57, 5.14, 27.12], [-13.32, 2.84, 27.04], [-9.67, 2.76, 26.97], [-7.87, 0.16, 26.93], [-11.48, 2.9, 26.62], [-9.57, 4.43, 26.05], [-6.26, 4.22, 26.05]], "largest_force_eV_per_A": 0.076}, "notes_on_the_results": {"warnings": ["The joined cell has rearranged, moving an atom of O in Nb₂O₅ by 1.7 Å, and another search could end elsewhere.", "The crystals have begun to react or mix, and the values include that. These atoms have lost at least half of their shortest bonds to their own crystal, and are bonded to the other: 1 O of Nb₂O₅ (from Nb to Al)."]}, "run_times": ["structure search with the learned potential PET-MAD and D3 (266 atoms): 851 s on 16 vCPUs (Intel Xeon).", "r²SCAN+rVV10 potentials and edges of a bulk crystal in our DFT code, 2 runs (14 to 20 atoms): 8 to 11 s each on 16 vCPUs (AMD EPYC, Intel Xeon).", "HSE06 band edges of a bulk crystal in our DFT code, 2 runs (14 to 20 atoms): 8 to 19 s each on 16 vCPUs (AMD EPYC, Intel Xeon).", "r²SCAN+rVV10 relaxation of a slab in our DFT code, 5 runs (126 to 266 atoms): 136 to 2,324 s each on 16 vCPUs (AMD EPYC, Intel Xeon).", "r²SCAN+rVV10 single point of a slab in our DFT code, 5 runs (126 to 266 atoms): 53 to 735 s each on 16 vCPUs (AMD EPYC, Intel Xeon)."]}